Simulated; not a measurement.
{"formula": "BaLaInO4", "space_group": "P2_1/c", "property": "orbital make-up of the electronic states", "method": {"name": "r²SCAN, with Löwdin's projections of the states", "program": "our DFT code", "known_error": "In our tests on 61 crystals, our DFT code and VASP agreed within 0.05 eV on a centre and 1 point on a share nine times in ten, but another choice of orbitals often changes a share by 10 to 60% of itself, and typically moves a centre by 0.1 eV, or by 0.3 for an early metal's d and 0.7 for a metal's p."}, "notes": ["Our DFT code projects the states on free atoms' orbitals, made orthogonal by Löwdin's method, and our own script averages over energy, so counts and shares are approximate.", "A shell's centre is the mean energy of the middle 80% of its filled states, over all its element's atoms, and its marks are the means around their 10% and 90% points. Its count includes its share of the bonds, so a formally empty shell has one too.", "What a shell has below the lowest energy that is counted, as in the 2s bands of N, O and F, is left out, so its count can be short.", "Energies are from the valence-band top, and states are counted down to −12 eV, or −17 for Ba 5p and In 5s. A shell may have gaps between its marks, so its centre is a mean and needn't be a level. Weight in a distant band can pull a mark far out, and the centre too.", "The shares of the highest filled and the lowest empty state are means over any states that are degenerate with them. Those within 0.3 eV can differ, since a flatter band nearby can outweigh that state.", "The empty d shell of Ba is projected on for the shares, and not for the counts.", "The d shells of Ba and La are wide enough to take in part of the neighbours' states, so their weight in the filled states can be too high.", "The f shell of La is empty in the free atom, so its count is mixed in from other states, and its weight in the filled states depends much on the projection.", "r²SCAN puts the empty f levels of La too low, so their share of the lowest empty states can be too high.", "These states are calculated without spin–orbit coupling, which would split Ba 5p and In 5p.", "The remaining notes are on the crystal's structure and ground state.", "The gap in r²SCAN is typically 20 to 30% too narrow, by our tests."], "caution": "Some of these results are doubtful; see the notes after them.", "values": {"filled_shells": {"Ba 5p": {"electrons_per_atom": 5.9, "centre_eV": -10.86, "lower_mark_eV": -11.1, "upper_mark_eV": -10.4}, "La 5d": {"electrons_per_atom": 1.2, "centre_eV": -2.04, "lower_mark_eV": -3.6, "upper_mark_eV": -1.0}, "La 4f": {"electrons_per_atom": 0.2, "centre_eV": -1.23, "lower_mark_eV": -2.7, "upper_mark_eV": -0.4}, "In 5s": {"electrons_per_atom": 0.5, "centre_eV": -4.76, "lower_mark_eV": -6.3, "upper_mark_eV": -2.9}, "In 5p": {"electrons_per_atom": 0.7, "centre_eV": -2.7, "lower_mark_eV": -5.7, "upper_mark_eV": -1.3}, "O 2p": {"electrons_per_atom": 5.0, "centre_eV": -1.42, "lower_mark_eV": -3.3, "upper_mark_eV": -0.4}}, "shares_within_0.3_eV_of_the_valence_band_top_percent": {"O 2p": 91, "Ba 5d": 1, "La 5d": 1, "La 4f": 1, "the rest": 6}, "shares_within_0.3_eV_of_the_conduction_band_bottom_percent": {"In 5s": 23, "O 2p": 8, "La 4f": 4, "La 5d": 4, "Ba 5d": 2, "In 5p": 1, "the rest": 59}, "shares_of_the_highest_filled_state_percent": {"O 2p": 91, "La 4f": 1, "La 5d": 1, "the rest": 7}, "shares_of_the_lowest_empty_state_percent": {"In 5s": 23, "O 2p": 5, "La 4f": 3, "La 5d": 2, "Ba 5d": 2, "the rest": 65}}, "structure": {"cell": {"a": 9.178, "b": 6.134, "c": 8.33, "beta": 103.15}, "sites": [["Ba", "4e", 0.1443, 0.2494, 0.0277], ["La", "4e", 0.4506, 0.7482, 0.6094], ["In", "4e", 0.1657, 0.7463, 0.2931], ["O", "4e", 0.0116, 0.0122, 0.226], ["O", "4e", 0.1756, 0.6947, 0.0456], ["O", "4e", 0.3518, 0.0001, 0.8676], ["O", "4e", 0.3773, 0.5374, 0.8302]], "relaxed_in": "r²SCAN", "starting_structure": "a guess, made by putting other elements into another crystal's structure, and relaxing or resizing it with learned potentials"}, "ground_state": {"method": "r²SCAN", "program": "our DFT code", "energy_above_hull_meV_per_atom": 0, "magnetic_order": "none"}, "notes_on_the_results": {"notes": ["The highest energy at which Ba 5p holds most of the states is −10.62 eV, and the next band begins 4.65 eV above that.", "The rest of the states lies in shells that aren't named, such as most elements' outer s, or in no orbital, as between the atoms. At the conduction-band bottom it is so large that the named shells are a poor description. Most metals' empty p shells aren't projected on, so their neighbours' counts and shares take in part of that weight.", "The remaining notes are on the crystal's structure and ground state.", "Learned potentials relaxed some other structures of this formula and put them higher, and DFT didn't calculate them, so one may still be lower."]}, "run_times": {"this_property": ["Our DFT code, r²SCAN single point with density of states, 2 runs (28 atoms, 36 k-points, 441-point k-mesh for the density of states): 66 to 74 s each on 16 vCPUs (AMD EPYC).", "Of these, the runs added for the analysis of the shells (methods run: r²SCAN) used 18 vCPU-minutes.", "Of these, the runs added for the analysis of the band edges (methods run: r²SCAN) used 20 vCPU-minutes.", "A calculation may also rest on runs that weren't added for it."]}}